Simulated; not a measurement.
{"property": "ideal tensile strength", "host": "Al3Sc", "host_structure": "L1₂", "load": "tension along [1 0 0]", "hydrostatic_pressure_GPa": -2, "series": ["The ideal strength of L1₂ Al3Sc in tension along [1 0 0], by pressure"], "definition": "The crystal is stretched along [1 0 0], which is z, with its atoms and the other five stresses relaxed. The x axis is along [0 1 0]. The pressure, which is negative in tension, is applied first and kept. Strains are from that state, and stresses are beyond it. The ideal strength is the first peak of the true stress against the engineering strain, along a path that keeps the cell's periodicity and the symmetry that the load leaves. It is an upper bound for a crystal with no defects, and real ones usually fail far below it.", "method": "r²SCAN, PBEsol and RPBE each relaxed the crystal and followed its own path, in VASP 6.6.1 (a patched build), in a cell of 4 atoms with 2,662 k-points and Methfessel–Paxton smearing of 0.2 eV. All values are from plane waves to 600 eV and the PAW datasets Al and Sc_sv_GW. Stresses were corrected for the basis's Pulay stress. An optimiser of ours relaxed whatever the load's symmetry leaves free, until what was left should change the stress by about 1% or 0.02 GPa, though a point, even the peak, can be some 6% high where the crystal is about to give way. The highest point was then nudged, within that symmetry, and relaxed again more tightly. A fall of under 2% or 0.12 GPa isn't counted as a peak. The peak is the highest calculated point, so its strain can be off by half a step, and its stress can be about 2% low. The runs had no spin, and at the highest stress a start from parallel moments found no lower state. r²SCAN's path was tested near its highest stress, and further back if it was unstable there. The test took the phonons by finite displacements (Phonopy), at the 8 wavevectors of a supercell of 32 atoms with 108 k-points, and long waves in every direction from the elastic constants under that stress. It misses instabilities at other wavevectors, and any that has healed by that strain. Wavevectors are in the conventional cell's reciprocal vectors. A long wave's stiffness isn't given where a phonon at Γ is imaginary. There is no spin–orbit coupling, zero-point motion or temperature.", "known_errors": "Values of this sort haven't been checked against measurements. In a sample of cases, a finer k-mesh with less smearing moved most peaks by under 1%, but several metals' by up to 7%. Where a curve pauses, the mesh can also decide whether that pause counts as the first peak, and so change the value severalfold. Single points in a second code, our DFT code, on the same structures gave most peak stresses within 2%, and all over 1 GPa within 6%. A metal's first slope is less certain than its peak. ", "peak_stress_GPa": {"r2SCAN": 17.4, "PBEsol": 16.5, "RPBE": 14.3}, "agreement": "The methods span 3.1 GPa, or 19% of their mean size.", "strain_at_the_peak_percent": {"r2SCAN": 27.5, "PBEsol": 27.5, "RPBE": 27.5}, "how_the_path_ends": {"r2SCAN, PBEsol and RPBE": "The stress passes through a smooth peak."}, "earlier_instability": "In r²SCAN the path becomes unstable at about 12.2% strain and 13.7 GPa, which is 79% of its highest stress, by a long elastic wave that runs along about (1, 0, 0) in x, y and z and moves the atoms along (0, 0, 1). Beyond that the crystal would leave this path. It may fail there, or turn into a less symmetric form that carries more, which wasn't followed.", "unstrained_crystal": {"space_group": "Pm-3m (221)", "conventional_cell_to_which_the_indices_refer": {"r2SCAN": {"a_ang": 4.113}, "PBEsol": {"a_ang": 4.104}, "RPBE": {"a_ang": 4.171}}, "structure_r2SCAN": {"cell_ang": [[0.0, 0.0, 4.113], [4.113, 0.0, 0.0], [0.0, 4.113, 0.0]], "atoms_ang": ["Al 2.057 2.057 0.000", "Al 0.000 2.057 2.057", "Al 2.057 0.000 2.057", "Sc 0.000 0.000 0.000"]}}, "path_r2SCAN": {"columns": ["strain_percent", "stress_GPa", "enthalpy_meV_per_atom", "volume_change_percent", "strain_along_x_percent", "strain_along_y_percent", "the_Al–Al_bond_that_stretches_most_ang"], "rows": ["0.0 | 0.0 | 0.0 | 0.0 | 0.0 | 0.0 | 2.908", "1.0 | 1.8 | 1.0 | 0.7 | -0.1 | -0.1 | 2.921", "2.5 | 4.33 | 6.0 | 1.8 | -0.3 | -0.3 | 2.94", "5.0 | 7.98 | 22.7 | 3.7 | -0.6 | -0.6 | 2.973", "7.5 | 10.9 | 48.1 | 5.6 | -0.9 | -0.9 | 3.007", "10.0 | 12.8 | 80.0 | 7.3 | -1.2 | -1.2 | 3.04", "12.5 | 13.8 | 115.1 | 9.0 | -1.6 | -1.6 | 3.074", "15.0 | 14.6 | 152.3 | 10.7 | -1.9 | -1.9 | 3.109", "17.5 | 15.2 | 191.1 | 12.4 | -2.2 | -2.2 | 3.144", "20.0 | 16.0 | 231.7 | 14.3 | -2.4 | -2.4 | 3.181", "22.5 | 16.7 | 274.1 | 16.4 | -2.5 | -2.5 | 3.22", "25.0 | 17.2 | 317.8 | 18.4 | -2.7 | -2.7 | 3.258", "27.5 | 17.4 | 362.1 | 20.2 | -2.9 | -2.9 | 3.296", "30.0 | 17.4 | 406.6 | 22.2 | -3.0 | -3.0 | 3.335", "32.5 | 17.1 | 450.6 | 24.1 | -3.2 | -3.2 | 3.374", "35.0 | 16.7 | 493.5 | 25.8 | -3.5 | -3.5 | 3.413"]}, "tests_of_stability_r2SCAN": {"columns": ["strain_percent", "lowest_phonon", "stiffness_of_the_softest_long_wave_GPa"], "rows": ["10.0 | 2.43 THz at q = (0.5, 0.5, 0.5) | 11.2", "12.5 | 0.59i THz at q = (0.5, 0.5, 0.5) | -1.3", "15.0 | 2.58i THz at q = (0.5, 0.5, 0.5) | 0.4", "22.5 | 4.76i THz at q = (0.5, 0.5, 0.5) | –"]}, "path_PBEsol_strain_percent_and_stress_GPa": "0.0 0.0; 1.0 1.69; 2.5 4.06; 5.0 7.42; 7.5 10.2; 10.0 11.8; 12.5 12.8; 15.0 13.5; 17.5 14.3; 20.0 15.1; 22.5 15.8; 25.0 16.2; 27.5 16.5; 30.0 16.4; 32.5 16.2; 35.0 15.9", "path_RPBE_strain_percent_and_stress_GPa": "0.0 0.0; 1.0 1.52; 2.5 3.62; 5.0 6.6; 7.5 8.88; 10.0 10.1; 12.5 11.0; 15.0 11.7; 17.5 12.3; 20.0 13.1; 22.5 13.7; 25.0 14.1; 27.5 14.3; 30.0 14.3; 32.5 14.1; 35.0 13.8", "at_the_highest_stress_r2SCAN": {"space_group": "P4/mmm (123)", "stresses_xx_yy_zz_yz_xz_xy_GPa_tension_positive": [0.0, 0.0, 17.4, 0.0, 0.0, 0.0], "bonds_in_the_cell_with_their_lengths_unstrained_and_here_ang": ["8 Al–Al: 2.91 to 3.30", "8 Al–Sc: 2.91 to 3.30", "4 Al–Sc: 2.91 to 2.82", "4 Al–Al: 2.91 to 2.82"], "structure": {"cell_ang": [[0.0, 0.0, 5.244], [3.994, 0.0, 0.0], [0.0, 3.994, 0.0]], "atoms_ang": ["Al 1.997 1.997 0.000", "Al 0.000 1.997 2.622", "Al 1.997 0.000 2.622", "Sc 0.000 0.000 0.000"]}}, "run_times": ["r²SCAN relaxation of the crystal, in VASP, 2 runs (4 atoms): 109 to 341 s each on 16 vCPUs (AMD EPYC).", "r²SCAN relaxations along the path, in VASP (4 atoms): 1,198 s on 16 vCPUs (AMD EPYC).", "r²SCAN single point at the peak, and a trial of moments, in VASP (4 atoms): 223 s on 16 vCPUs (Intel Xeon).", "r²SCAN phonons and stiffness of the unstrained crystal, in VASP (32 atoms): 1,133 s on 32 vCPUs (AMD EPYC).", "r²SCAN phonons and stiffness of the strained crystal, in VASP, 4 runs (32 atoms): 1,801 to 2,170 s each on 32 vCPUs (AMD EPYC, Intel Xeon).", "PBEsol relaxation of the crystal, in VASP (4 atoms): 41 s on 16 vCPUs (AMD EPYC).", "PBEsol relaxations along the path, in VASP (4 atoms): 380 s on 16 vCPUs (AMD EPYC).", "RPBE relaxation of the crystal, in VASP (4 atoms): 40 s on 16 vCPUs (Intel Xeon).", "RPBE relaxations along the path, in VASP (4 atoms): 444 s on 16 vCPUs (Intel Xeon)."]}